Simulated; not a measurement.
{"film": "amorphous InGaZnO₄ of low density (5.24 g/cm³)", "defect": "one H in an oxygen vacancy", "series": "Single H atoms in oxygen vacancies in amorphous InGaZnO₄ of low density (5.24 g/cm³), from site to site", "method": "Plane-wave PAW DFT in our DFT code, at the one k-point (¼, ¼, ¼) and at the film's own fixed lattice. r²SCAN found the structures, with the middle of a smooth cutoff at 330 eV in the searches and then at 540 eV. HSE06, DD-PBE0 and HISS are single points at those structures, at 510 eV. DD-PBE0 has 1/ε∞ = 0.307 of exact exchange, by the film's calculated ε∞, and HISS is a double range-separated hybrid. An even number of electrons was relaxed without spin, and then tested for a lower magnetic state in r²SCAN, but in the hybrids only at saddles with a narrow gap. \"HSE06, relaxed\" is no single point, but has each structure converged again in HSE06. At each charge DFT relaxed starting structures about the site, and for a full shell that stayed there a learned potential proposed more. The lowest form at the site was taken, which needn't be the lowest in the cell. Where hops were searched, it then settled, step by step, into any lower minimum that it reaches with its electrons kept, either over less than 0.2 eV or, if that minimum is no hop away, by a way no higher than its lowest hop. Values are for the settled form unless they say otherwise. Only forms with the H on metal were searched, and a hydroxyl beside trapped electrons may lie lower. Further electrons count as the defect's if a metal within 4.2 Å of the H has a good share of them, so their trap may be a new bond beside it. Some starts at −1 moved metals or an O by 1 to 3 Å to make room for one, and how fast such a form arises is unknown. The learned potential followed up only the first round of those starts, and only where that gave a new or lower form. A hop moves an O or H by over 1.5 Å to another site, or changes what an H is bonded to. It keeps any trapped electrons at every minimum and saddle on its way, and in r²SCAN has a barrier back of at least 0.15 eV. Its barrier is r²SCAN's highest saddle over the start, with no zero-point energy or correction for images. Where it has several, those within 0.1 eV of that one were tested too, and some lower ones, as where its prefactor is large. Its rate adds the waiting time over any of them that lengthens the wait by a quarter or more in some method. An untested one may still be the slowest. A rate is along that one way, and counts no time in any minimum but the start. A hop's end may fall further. A single hop may be undone, so these aren't the activation energies of diffusion. Climbing-image nudged elastic bands (NEBs) ran towards the likeliest neighbouring minima. A saddle was sought at each hump, and any that converged was relaxed down both sides, until saddles, or NEBs with no hump, joined the two ends, or a few rounds had run. The lowest hops found are given, with each sort of end in turn. Rates are from harmonic transition-state theory with quantum modes and no thermal expansion, times Skodje and Truhlar's tunnelling factor for a parabolic barrier. A prefactor is one saddle's rate divided by exp(−barrier/kT), so it includes the zero-point energy, which the barrier leaves out. Every method's rate has r²SCAN's prefactor, in which any other mode within 15 cm⁻¹ of zero counts as 15. The modes are the whole cell's, at the lower cutoff. Structures and charges are r²SCAN's. In, Ga and Zn count as bonded to O within 2.65, 2.35 and 2.5 Å, and to H within 2.45, 2.2 and 2.25. A bond to O is broken or made if it passes that by 0.15 Å on both sides. Coordinates are in Å from the O, the vacant site, the H or the middle of two H.", "film's_making": "The film is modelled by 8 cubic, periodic and stoichiometric cells of 168 atoms, with no surface and no hydrogen of their own. A learned potential cooled each from a melt, at 10 K/ps from 1,900 to 700 K, in a swollen box that it then released, which left it less dense, with wider voids. r²SCAN relaxed the cells to zero pressure, though a cube keeps a shear stress of about 1 GPa, and aged them: it put a vacancy (neutral, and +2) or a proton at each O, or a hydride beside each metal atom, relaxed, undid that and relaxed again, and kept any form that was over 0.04 eV lower with no O–O or metal–metal bond. A wider search can still find lower ones. A sputtered or ALD film isn't made so, and its structure may differ.", "known_errors": "At 34 sites r²SCAN's search was repeated with twice the effort and another seed. Of their 50 lowest barriers, 37 stayed within 0.05 eV. The rest moved by a median of 24%, and three several-fold, mostly as the defect began in another form. At the full cutoff and with opposite finite differences, 12 hops' r²SCAN prefactors moved by 0.08 of a decade (root mean square; 20%), but the harmonic approximation itself wasn't tested. Converged again in cells eight times as large, in r²SCAN at the lower cutoff, 61 barriers moved by 0.10 eV (root mean square; 12% of their mean), and most where the defect rearranges the film widely. Nine more had saddles whose filled level lay over r²SCAN's conduction edge or within 0.3 eV of it, and at least four of those ionised. Even with their electrons kept at the defect, the nine fell by 25% on average (17% in HSE06 at those structures), and two by over 75%. At the same structures, 31 r²SCAN barriers differed in VASP by 0.05 eV (root mean square; 6%). Against the RPA at the same structures, 36 barriers of defects with H were on average 12% lower in r²SCAN, and 7 to 8% in HSE06 and DD-PBE0, while HISS's scattered by 12%. For 24 of bare vacancies, the root mean square difference was 5% in HSE06 and DD-PBE0, 10% in r²SCAN and 14% in HISS.", "lab_check": "We found no measured barrier or rate that is known to be this defect's, so these values are unchecked. Models of films' anneals and transistors' drift that were built on like calculations have missed their tests against measurements.", "cell": {"atoms": "In24 Ga24 Zn24 O96", "side_Å": 13.11, "film's_density_g/cm³": 5.24}, "site": "cell 2, site 87 (In2Zn), an O that was chosen at random, apart from its cell's others", "charges": [{"charge": "+1", "start": {"vacant_O_site_in_the_perfect_film": {"its_metals_(and_how_many_O_each_has)": "Zn at 2.00 Å (5 O), In at 2.04 Å (5 O), In at 2.05 Å (5 O)", "Bader_charge_e": -1.24, "electron's_potential_energy_over_the_mean_at_O_eV": 0.5}, "hydrogen_is": "H on metal", "hydrogen": [{"nearest_O_Å": 2.713, "its_metals": "In at 1.86 Å (4 O), In at 1.94 Å (5 O)", "Bader_charge_e": -0.44}]}, "search": "36 relaxations at neighbouring places, 18 NEBs and 20 saddles", "hops": [{"hop": "from H on metal to a hydroxyl", "saddles_on_the_way": 1, "H_moves_Å": [3.23], "film's_change": {"furthest_move": "Zn by 0.95 Å", "move_over_0.5_Å": "1 Zn, 1 In and 1 O", "bonds_broken": "1 In–O and 2 Zn–O", "bonds_made": "1 Zn–O"}, "saddle": {"its_unstable_mode_moves_most": "H", "hydrogen": [{"nearest_O_Å": 1.407, "next_O_Å": 2.62, "between_those_O_Å": 3.18, "nearest_O's_metals": "In at 2.14 Å (6 O), Zn at 2.22 Å (5 O), In at 2.30 Å (5 O), In at 2.42 Å (6 O)", "its_metals": "In at 1.96 Å (5 O), In at 2.09 Å (5 O)", "Bader_charge_e": -0.04}], "atoms_within_3.5_Å_of_the_moving_H_xyz": "H 0.00 0.00 0.00; O -0.08 1.33 -0.44; In -0.75 -1.69 0.64; In 2.03 0.49 -0.10; Zn -1.42 0.55 -2.02; O -2.15 -0.12 1.50; O -0.21 -0.93 -2.48; In -1.77 1.86 0.77; O 2.11 1.30 1.82; Zn 0.97 -2.41 -1.84; O 2.46 -0.94 -1.84; O 2.29 1.67 -1.84; Zn 1.63 -0.20 3.02; O 0.40 -1.75 2.93; O -2.74 1.69 -1.24; O -2.76 -1.96 -0.75; O -0.24 -3.40 -0.64", "imaginary_wavenumber_cm⁻¹": 1229}, "end": {"hydrogen_is": "a hydroxyl", "hydrogen": [{"nearest_O_Å": 0.976, "next_O_Å": 2.12, "between_those_O_Å": 2.84, "nearest_O's_metals": "In at 2.13 Å (6 O), In at 2.23 Å (6 O), In at 2.42 Å (5 O)", "Bader_charge_e": 0.59}], "trapped_electrons": {"of_the_highest_filled_level": "In with 4 O has 20% (and gains 0.63 e), In with 5 O has 16% (and gains 0.46 e)", "closest_of_those_metals": "In–In at 2.95 Å, against 3.64 in the perfect film"}}, "end_over_the_start_eV": {"r²SCAN": -0.51, "HSE06": -0.57, "DD-PBE0": -0.51, "HISS": -0.41, "HSE06, relaxed": -0.56}, "barrier_eV": {"r²SCAN": 1.21, "HSE06": 1.26, "DD-PBE0": 1.35, "HISS": 1.5, "HSE06, relaxed": 1.27}, "barrier's_range_across_methods": {"eV": 0.29, "percent_of_their_mean": 22}, "zero-point_change_eV": -0.08, "rates": {"100 °C": {"prefactor_THz": 430.0, "log10_of_the_rate_per_second": {"r²SCAN": -1.8, "HSE06": -2.4, "DD-PBE0": -3.6, "HISS": -5.6, "HSE06, relaxed": -2.5}, "range_in_decades": 3.9, "H's_rate_over_D's": 3.4}, "250 °C": {"prefactor_THz": 150.0, "log10_of_the_rate_per_second": {"r²SCAN": 2.5, "HSE06": 2.0, "DD-PBE0": 1.2, "HISS": -0.3, "HSE06, relaxed": 2.0}, "range_in_decades": 2.7, "H's_rate_over_D's": 2.1}, "400 °C": {"prefactor_THz": 100.0, "log10_of_the_rate_per_second": {"r²SCAN": 4.9, "HSE06": 4.6, "DD-PBE0": 3.9, "HISS": 2.8, "HSE06, relaxed": 4.5}, "range_in_decades": 2.1, "H's_rate_over_D's": 1.7}}}, {"hop": "from H on metal to a hydroxyl", "saddles_on_the_way": 1, "H_moves_Å": [2.51], "film's_change": {"furthest_move": "Zn by 0.85 Å", "move_over_0.5_Å": "1 Zn and 1 In", "bonds_broken": "3 In–O and 1 Zn–O", "bonds_made": "1 Zn–O"}, "saddle": {"its_unstable_mode_moves_most": "H", "hydrogen": [{"nearest_O_Å": 1.421, "next_O_Å": 2.5, "between_those_O_Å": 3.04, "nearest_O's_metals": "Zn at 1.99 Å (5 O), Zn at 2.17 Å (4 O), In at 2.24 Å (6 O), In at 2.25 Å (5 O)", "its_metals": "In at 1.98 Å (5 O), Zn at 2.15 Å (4 O), In at 2.23 Å (5 O)", "Bader_charge_e": -0.06}], "atoms_within_3.5_Å_of_the_moving_H_xyz": "H 0.00 0.00 0.00; O -0.34 -0.02 -1.38; In -0.89 -0.88 1.53; Zn 1.02 -1.65 -0.91; In 1.64 1.29 0.81; Zn -1.49 1.58 -1.13; O -0.20 2.46 0.37; O 2.35 -0.16 -1.08; O -0.32 -2.57 0.22; In 1.24 1.19 -2.41; O -2.87 -1.15 0.18; O -2.18 0.74 2.32; O 2.22 2.43 -0.94", "imaginary_wavenumber_cm⁻¹": 1278}, "end": {"hydrogen_is": "a hydroxyl", "hydrogen": [{"nearest_O_Å": 0.979, "next_O_Å": 1.85, "between_those_O_Å": 2.82, "nearest_O's_metals": "Zn at 1.96 Å (5 O), In at 2.21 Å (5 O), In at 2.29 Å (6 O)", "Bader_charge_e": 0.61}], "trapped_electrons": {"of_the_highest_filled_level": "In with 4 O has 20% (and gains 0.65 e), In with 4 O has 16% (and gains 0.45 e)", "closest_of_those_metals": "In–In at 2.90 Å, against 3.64 in the perfect film"}}, "end_over_the_start_eV": {"r²SCAN": 0.04, "HSE06": -0.08, "DD-PBE0": -0.04, "HISS": 0.03, "HSE06, relaxed": -0.07}, "barrier_eV": {"r²SCAN": 1.3, "HSE06": 1.34, "DD-PBE0": 1.43, "HISS": 1.6, "HSE06, relaxed": 1.3}, "barrier's_range_across_methods": {"eV": 0.3, "percent_of_their_mean": 22}, "zero-point_change_eV": -0.08, "rates": {"100 °C": {"prefactor_THz": 1200.0, "log10_of_the_rate_per_second": {"r²SCAN": -2.4, "HSE06": -3.1, "DD-PBE0": -4.3, "HISS": -6.5, "HSE06, relaxed": -2.5}, "range_in_decades": 4.1, "H's_rate_over_D's": 3.6}, "250 °C": {"prefactor_THz": 390.0, "log10_of_the_rate_per_second": {"r²SCAN": 2.1, "HSE06": 1.7, "DD-PBE0": 0.8, "HISS": -0.8, "HSE06, relaxed": 2.0}, "range_in_decades": 2.9, "H's_rate_over_D's": 2.1}, "400 °C": {"prefactor_THz": 260.0, "log10_of_the_rate_per_second": {"r²SCAN": 4.7, "HSE06": 4.4, "DD-PBE0": 3.7, "HISS": 2.4, "HSE06, relaxed": 4.7}, "range_in_decades": 2.3, "H's_rate_over_D's": 1.8}}}, {"hop": "H moves among the metals", "saddles_on_the_way": 1, "H_moves_Å": [3.87], "film's_change": {"furthest_move": "Zn by 0.74 Å", "move_over_0.5_Å": "1 Zn and 1 O", "bonds_broken": "1 Zn–O"}, "saddle": {"its_unstable_mode_moves_most": "H", "hydrogen": [{"nearest_O_Å": 2.361, "its_metals": "Zn at 1.59 Å (4 O)", "Bader_charge_e": -0.39}], "atoms_within_3.5_Å_of_the_moving_H_xyz": "H 0.00 0.00 0.00; Zn 1.45 -0.47 0.45; O -2.07 -0.46 -1.05; O -0.68 2.30 0.11; Zn -2.24 -0.06 0.89; O 0.31 -2.41 0.28; O 2.39 1.17 -0.63; In -1.58 1.59 -1.66; O 1.68 0.61 2.18; In 1.41 2.32 0.88; In -0.99 -2.19 -1.62; O 0.11 1.17 -2.89; In 2.13 0.49 -2.55; O 2.89 -1.74 -0.01; Ga -1.15 -3.03 1.26; O -2.45 -1.82 1.72", "imaginary_wavenumber_cm⁻¹": 326}, "end": {"hydrogen_is": "H on metal", "hydrogen": [{"nearest_O_Å": 2.336, "its_metals": "Zn at 1.63 Å (3 O), Zn at 1.76 Å (4 O)", "Bader_charge_e": -0.43}]}, "end_over_the_start_eV": {"r²SCAN": 1.66, "HSE06": 1.73, "DD-PBE0": 1.77, "HISS": 1.87, "HSE06, relaxed": 1.72}, "barrier_eV": {"r²SCAN": 2.15, "HSE06": 2.27, "DD-PBE0": 2.34, "HISS": 2.49, "HSE06, relaxed": 2.26}, "barrier's_range_across_methods": {"eV": 0.34, "percent_of_their_mean": 15}, "zero-point_change_eV": -0.03, "rates": {"100 °C": {"prefactor_THz": 21.0, "log10_of_the_rate_per_second": {"r²SCAN": -15.7, "HSE06": -17.4, "DD-PBE0": -18.3, "HISS": -20.3, "HSE06, relaxed": -17.2}, "range_in_decades": 4.6, "H's_rate_over_D's": 1.3}, "250 °C": {"prefactor_THz": 19.0, "log10_of_the_rate_per_second": {"r²SCAN": -7.4, "HSE06": -8.6, "DD-PBE0": -9.3, "HISS": -10.7, "HSE06, relaxed": -8.5}, "range_in_decades": 3.3, "H's_rate_over_D's": 1.3}, "400 °C": {"prefactor_THz": 19.0, "log10_of_the_rate_per_second": {"r²SCAN": -2.8, "HSE06": -3.7, "DD-PBE0": -4.3, "HISS": -5.4, "HSE06, relaxed": -3.7}, "range_in_decades": 2.6, "H's_rate_over_D's": 1.3}}}]}], "note_on_the_runs": "A run of rough relaxations has up to four, with the time of all and the steps of the longest.", "run_times": ["rough r²SCAN relaxations of a search, in our DFT code, 9 runs (168 atoms): 332 to 491 s each on 8 vCPUs (AMD EPYC).", "rough r²SCAN bands, with their saddles and descents, in our DFT code, 18 runs (168 atoms): 408 to 2,023 s each on 8 vCPUs (AMD EPYC).", "r²SCAN saddle search and single point, in our DFT code, 3 runs (168 atoms): 301 to 356 s each on 8 vCPUs (AMD EPYC).", "single points in HSE06, DD-PBE0, HISS, with the search for lower states, in our DFT code, 6 runs (168 atoms): 40 to 63 s each on one H200.", "HSE06 saddle search and single point, in our DFT code, 3 runs (168 atoms): 28 to 77 s each on one H200.", "r²SCAN relaxation and single point, in our DFT code, 3 runs (168 atoms): 249 to 498 s each on 8 vCPUs (AMD EPYC, Intel Xeon).", "HSE06 relaxation and single point, in our DFT code, 3 runs (168 atoms): 24 to 34 s each on one H200.", "the whole cell's rough r²SCAN force constants, by finite differences, in our DFT code, 4 runs (168 atoms): 182 to 195 s each on one H200."]}